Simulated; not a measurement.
{"series": "Adsorption of the disubstituted silanes, SiH2X2, on Si(111), with one Cl on each top Si atom", "what_changes": "the group X", "about": "These values are gathered from the members' own records, and the series may have further members that aren't given here. A pair of members is compared in the methods that have both. The methods disagree on it if two put it in opposite orders, each by more than any stated margin, and it's otherwise too close to tell if one is within that margin. Signs are counted likewise. A percentage is null where the mean size is within the margin. Agreement between methods doesn't show that they're right.", "quantities": [{"quantity": "adsorption energy, in eV", "methods_and_checks": ["Plane-wave PAW DFT, with one adsorbate in a periodic slab's cell. A learned potential proposed the poses, r²SCAN+rVV10 relaxed the best, and the other functionals took its lowest structure, which they relaxed again on metals and left as it was elsewhere, so another form may be lower in them. Each value is for the lowest structure found in which the adsorbate stays whole, counted from the clean slab and the free adsorbate, and is negative for binding. A member that reacted in every start, or in effect in its lowest structure, is missing. Reactions weren't searched for and no barrier was calculated, so a member with no remark on a lower product may be only metastable too. Members can also differ in their cell, as each one's coverage shows, and unlike surfaces in their slab's thickness and in how fully they're ended."], "members": [{"member": "SiH2Cl2", "note": "0.9 per nm²; no bond to the surface; its class is unchecked against measurements", "r²SCAN+rVV10": -0.25, "rev-vdW-DF2": -0.23, "RPBE-D3": -0.23, "HSE06-D3": -0.31, "ωB97M-V": -0.28}, {"member": "SiH2I2", "note": "0.9 per nm²; no bond to the surface; its class is unchecked against measurements", "r²SCAN+rVV10": -0.32, "rev-vdW-DF2": -0.31, "RPBE-D3": -0.31, "HSE06-D3": -0.46, "ωB97M-V": -0.39}, {"member": "SiH2(NEt2)2", "note": "0.7 per nm²; no bond to the surface; its class is unchecked against measurements; its own record has a doubt", "r²SCAN+rVV10": -0.56, "rev-vdW-DF2": -0.52, "RPBE-D3": -0.53, "HSE06-D3": -0.6}, {"member": "SiH2(NHtBu)2", "note": "0.7 per nm²; no bond to the surface; its class is unchecked against measurements", "r²SCAN+rVV10": -0.51, "rev-vdW-DF2": -0.48, "RPBE-D3": -0.48, "HSE06-D3": -0.57, "ωB97M-V": -0.59}], "agreement": {"margin": 0.05, "all methods": {"on_each_member's_sign": {"agree": 4, "disagree": 0}, "on_each_pair's_order": {"agree": 5, "disagree": 0, "too_close_to_tell": 1}}, "rev-vdW-DF2 against r²SCAN+rVV10": {"on_each_member's_sign": {"agree": 4, "disagree": 0}, "on_each_pair's_order": {"agree": 5, "disagree": 0, "too_close_to_tell": 1}, "mean_difference": 0.025, "mean_absolute_difference_as_percent_of_the_mean_size": 6.1, "mean_absolute_difference_in_changes_between_members_as_percent_of_their_mean_size": 8.9}, "RPBE-D3 against r²SCAN+rVV10": {"on_each_member's_sign": {"agree": 4, "disagree": 0}, "on_each_pair's_order": {"agree": 5, "disagree": 0, "too_close_to_tell": 1}, "mean_difference": 0.0225, "mean_absolute_difference_as_percent_of_the_mean_size": 5.5, "mean_absolute_difference_in_changes_between_members_as_percent_of_their_mean_size": 6.3}, "HSE06-D3 against r²SCAN+rVV10": {"on_each_member's_sign": {"agree": 4, "disagree": 0}, "on_each_pair's_order": {"agree": 5, "disagree": 0, "too_close_to_tell": 1}, "mean_difference": -0.075, "mean_absolute_difference_as_percent_of_the_mean_size": 18.3, "mean_absolute_difference_in_changes_between_members_as_percent_of_their_mean_size": 26.8}, "ωB97M-V against r²SCAN+rVV10": {"on_each_member's_sign": {"agree": 3, "disagree": 0}, "on_each_pair's_order": {"agree": 3, "disagree": 0}, "mean_difference": -0.06, "mean_absolute_difference_as_percent_of_the_mean_size": 16.7, "mean_absolute_difference_in_changes_between_members_as_percent_of_their_mean_size": 19.2}}}]}